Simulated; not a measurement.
{"material": "Fm-3m ScSe(100) on I-4 ZnAl₂Te₄(100)", "family": "metals on semiconductors and insulators", "design": {"substrate": "ZnAl2Te4", "film": "ScSe", "fit": 1}, "method": "One abrupt interface between two stoichiometric slabs in vacuum, at 0 K, with the film strained to the substrate. Indices are on the axes of each space group's standard setting. Each crystal was relaxed beforehand in r²SCAN+rVV10 in VASP. The learned potential PET-MAD ranked its faces and endings, and with D3 chose the arrangement, and but for magnetic metals and some other magnets set the film's thinning and inner displacements and each slab's far face, which DFT holds as they are. r²SCAN+rVV10 in our DFT code (PAW, 480 eV, dipole correction) relaxed up to 6 Å on each side of the interface, and the same atoms of each slab alone, for up to three pairs of endings. The values are those of the pair with the highest work of separation less the cost of its two cuts, which is the potential's less what the bare slabs gain in DFT. Band edges are those of the unstrained bulk crystals in HSE06, plus any spin–orbit shift from r²SCAN in VASP, lined up by the atoms' potentials in each slab's middle, and followed to the interface along any field there.", "check_against_measurements": {"summary": "The barriers were compared with published measurements on 249 pairs, whatever face was measured and with a pair's two barriers related by its measured gap, and were 0.45 eV off for electrons and 0.53 for holes (root mean square), with the largest misses on wide gaps. Their differences between two substrates under one metal beat predicting none, though for electrons only narrowly without the gaps of over 5 eV, but those between two metals on one substrate didn't: they were 0.44 eV off against 0.38, though 70% of those measured at 0.2 eV or more had the right sign. The works were compared with those of 62 pairs, mostly from liquid drops on ceramics or glass and then raised by 28% (the median by which the solid metals' calculated surface energies exceed their liquids' measured surface tensions), and were 0.76 J/m² too high on average, most of all on nitrides, SiC and diamond, and their differences were worse than predicting none (1.04 against 0.54 J/m²). The dipole is unchecked. Where two metals' barriers were calculated to differ by 0.65 eV or more, the measured difference was typically a third of that, so a ranking of metals is the calculation's, and may not hold in real contacts. The 25 electron barriers that were calculated at 0.6 eV or less, with 1.5 eV or more for holes, were 0.5 eV too low on average. About a fifth of the library was added after this comparison: most of its magnets, ordered alloys and semimetals, every crystal of over 24 atoms, and those with Pr, Nd or a noble gas. Eleven electron barriers with those metals, seven of them Cr's, were then 0.77 eV off, or 0.43 without Cr on BN, which was 2.2 eV too low. Three more were stopped unfinished.", "properties": {"electron barrier": {"bar": "missed, with an error in a change of substrate of 0.63 eV, against a bar of 0.40 and 1.31 for predicting no change", "least_change_taken_as_resolved": "0.65 eV"}, "hole barrier": {"bar": "missed, with an error in a change of substrate of 0.80 eV, against a bar of 0.40 and 1.71 for predicting no change", "least_change_taken_as_resolved": "0.8 eV"}}, "failed": {"a barrier's change between two metals on one substrate": "an error of 0.44 eV, against a bar of 0.40 and 0.38 for predicting no change", "work of separation": "an error in a change of 1.04 J/m², against a bar of 0.45 and 0.54 for predicting no change"}}, "known_limit": "Against measurements of liquid metals on crystals with a gap, this method's works of separation did worse than predicting no change. They are those of ideal, clean faces, and can be many times the measured ones, above all on diamond, SiC and nitrides. Our DFT code often warns that a k-mesh, which is shifted off Γ, lacks the crystal's symmetry. For 107 bulk crystals with that warning, the HSE06 gaps were within 0.1 eV of VASP's. Its effect on the slabs is untested.", "warnings": ["Nothing tests how far the two crystals would react in time, or whether this interface could be grown. Other faces, endings or oxygen contents can give very different values."], "caution": "Some of these results are doubtful; see the notes after them.", "substrate": {"formula": "ZnAl2Te4", "space_group": "I-4", "lattice_lengths_A": [6.006, 6.006, 11.836], "face": "(100)", "cells_in_the_ending": 1, "outer_planes_before_relaxing": "Te₂, ZnAl₂ at 1.6 Å (the cut goes through a plane of Te₄, and leaves it partly filled, with Te₂)", "on_the_relaxed_bare_face": "each element's outermost atom lies at a depth of 0.0 Å for Te, 1.5 Å for Al and 2.0 Å for Zn", "hse06_gap_eV": 2.2, "r2scan_rvv10_gap_without_spin_orbit_coupling_eV": 2.06, "spin_orbit_coupling_included": true, "bare_ionisation_energy_eV": 6.1, "bare_electron_affinity_eV": 3.9}, "film": {"formula": "ScSe", "space_group": "Fm-3m", "lattice_lengths_A": [5.454, 5.454, 5.454], "face": "(100)", "cells_in_the_ending": 1, "outer_planes_before_relaxing": "ScSe, ScSe at 2.7 Å", "on_the_relaxed_bare_face": "each element's outermost atom lies at a depth of 0.0 Å for Se and 0.6 Å for Sc", "note": "The lattice lengths are the unstrained crystal's, and the bare levels the strained film's.", "bare_work_function_eV": 3.41}, "fit": "10 cells of ScSe(100) on 2 of ZnAl₂Te₄(100), with [021] along [001], in 142.2 Å² and 184 atoms; the film is strained by −1.5% and −2.9% in the plane and +0.8% along its normal", "values": {"electron_barrier_eV": 0.81, "hole_barrier_eV": 1.38, "work_of_separation_J_per_m2": 0.35, "shortest_distance_across_A": 2.96, "interface_dipole_eV": -1.3}, "standard_errors": {}, "definitions": {"electron_barrier_eV": "The substrate's conduction edge less the Fermi level.", "hole_barrier_eV": "The Fermi level less the substrate's valence edge.", "work_of_separation_J_per_m2": "The energy to part the interface into two relaxed slabs, with the film still strained.", "shortest_distance_across_A": "The shortest distance between an atom of the substrate and one of the film.", "interface_dipole_eV": "How far joining raises the film's levels against the substrate's, from where a common vacuum level puts them."}, "search": ["the learned potential PET-MAD, with D3's dispersion, relaxed 32 placings, and has a work of separation of 0.37 J/m² for this one", "ZnAl₂Te₄ ends, before relaxing and in one cell of its face, in Te₂, ZnAl₂ at 1.6 Å (the cut goes through a plane of Te₄, and leaves it partly filled, with Te₂)", "ScSe ends, before relaxing and in one cell of its face, in ScSe, ScSe at 2.7 Å"], "other_endings": [], "bonding": "shortest distance across 2.96 Å (Sc–Te, the film's atom first); contacts within 1.17 times their covalent radii and 0.7 Å of both atoms' shortest: Sc–Te 3.5 per nm² at 2.96–3.56 Å", "structure": {"cell_A": [[0.0, 11.836, 0.0], [-12.012, 0.0, 0.0], [0.0, 0.0, 46.08]], "symbols": "Te Te Zn Al Al Te Te Te Te Zn Al Al Te Te Te Te Zn Al Al Te Te Te Te Zn Al Al Te Te Te Te Zn Al Al Te Te Te Te Zn Al Al Te Te Te Te Zn Al Al Te Te Te Te Zn Al Al Te Te Te Te Zn Al Al Te Te Te Te Zn Al Al Te Te Te Te Zn Al Al Te Te Te Te Zn Al Al Te Te Sc Se Sc Se Sc Se Sc Se Sc Se Sc Se Sc Se Sc Se Sc Se Sc Se Sc Se Sc Se Sc Se Sc Se Sc Se Sc Se Sc Se Sc Se Sc Se Sc Se Sc Se Sc Se Sc Se Sc Se Sc Se Sc Se Sc Se Sc Se Sc Se Sc Se Sc Se Sc Se Sc Se Sc Se Sc Se Sc Se Sc Se Sc Se Sc Se Sc Se Sc Se Sc Se Sc Se Sc Se Sc Se Sc Se Sc Se Sc Se Sc Se Sc Se", "substrate_atoms": 84, "positions_from_the_learned_potential_A": [[-1.45, 7.34, 7.03], [-4.56, 10.41, 7.11], [-2.6, 6.43, 9.06], [-3.41, 11.36, 9.13], [-6.04, 8.82, 8.54], [-4.58, 1.6, 10.14], [-1.42, 4.35, 10.17], [-1.49, 10.21, 10.36], [-4.52, 7.56, 10.37], [-6.01, 0.03, 11.77], [-6.0, 5.9, 11.76], [-2.99, 2.97, 11.77], [-1.57, 7.49, 13.17], [-4.42, 10.27, 13.2], [-4.59, 4.35, 13.33], [-1.43, 1.57, 13.35], [-3.0, 5.92, 14.76], [-3.0, 0.0, 14.76], [-6.01, 8.88, 14.76], [-4.57, 1.57, 16.18], [-1.41, 4.35, 16.2], [-1.59, 10.27, 16.33], [-4.44, 7.49, 16.35], [-6.01, 0.0, 17.77], [-6.01, 5.92, 17.77], [-3.0, 2.96, 17.77], [-1.57, 7.49, 19.18], [-4.42, 10.27, 19.2], [-4.59, 4.35, 19.34], [-1.43, 1.57, 19.36], [-3.03, 5.96, 20.88], [-2.94, 11.77, 20.71], [-6.01, 8.85, 20.75], [-4.44, 1.66, 21.96], [-1.35, 4.63, 22.47], [-1.55, 10.28, 22.4], [-4.64, 7.5, 22.55], [-6.24, 0.31, 23.1], [-6.39, 5.75, 23.59], [-3.05, 3.1, 23.69], [-4.8, 4.37, 25.13], [-1.71, 1.52, 25.26], [-7.46, 7.34, 7.03], [-10.57, 10.41, 7.11], [-8.61, 6.43, 9.06], [-9.42, 11.36, 9.13], [-0.04, 8.82, 8.54], [-10.58, 1.6, 10.14], [-7.42, 4.35, 10.17], [-7.5, 10.21, 10.36], [-10.53, 7.56, 10.37], [-0.0, 0.03, 11.77], [-12.01, 5.9, 11.76], [-9.0, 2.97, 11.77], [-7.58, 7.49, 13.17], [-10.42, 10.27, 13.2], [-10.6, 4.35, 13.33], [-7.44, 1.57, 13.35], [-9.01, 5.92, 14.76], [-9.01, 0.0, 14.76], [0.0, 8.88, 14.76], [-10.58, 1.57, 16.18], [-7.42, 4.35, 16.2], [-7.6, 10.27, 16.33], [-10.44, 7.49, 16.35], [0.0, 0.0, 17.77], [0.0, 5.92, 17.77], [-9.01, 2.96, 17.77], [-7.58, 7.49, 19.18], [-10.42, 10.27, 19.2], [-10.6, 4.35, 19.34], [-7.44, 1.57, 19.36], [-9.08, 5.96, 20.77], [-9.04, 0.02, 20.76], [-11.98, 8.85, 20.78], [-10.35, 1.8, 22.27], [-7.28, 4.22, 21.73], [-7.66, 10.19, 22.3], [-10.48, 7.51, 22.44], [-0.27, 0.51, 23.35], [-0.0, 6.26, 24.43], [-8.48, 3.11, 23.78], [-8.71, 5.46, 25.04], [-7.46, 1.15, 25.16], [-6.14, 0.77, 38.63], [-8.54, 11.42, 39.05], [-8.54, 11.42, 36.25], [-6.14, 0.77, 36.06], [-6.14, 0.78, 33.4], [-8.55, 11.43, 33.4], [-8.56, 11.4, 30.65], [-6.16, 0.76, 30.67], [-6.25, 0.79, 27.97], [-8.61, 11.36, 27.94], [-9.75, 1.96, 38.63], [-0.14, 0.77, 39.05], [-0.14, 0.77, 36.25], [-9.74, 1.95, 36.06], [-9.75, 1.96, 33.4], [-0.14, 0.78, 33.4], [-0.13, 0.75, 30.68], [-9.74, 1.96, 30.75], [-9.69, 1.94, 28.17], [-0.04, 0.72, 28.0], [-1.34, 3.14, 38.63], [-3.74, 1.96, 39.05], [-3.74, 1.95, 36.25], [-1.34, 3.14, 36.06], [-1.34, 3.15, 33.4], [-3.74, 1.96, 33.4], [-3.75, 1.95, 30.66], [-1.34, 3.13, 30.66], [-1.35, 3.04, 27.97], [-3.83, 1.97, 27.96], [-7.34, 9.06, 38.63], [-9.75, 7.87, 39.05], [-9.75, 7.87, 36.25], [-7.34, 9.06, 36.06], [-7.34, 9.07, 33.4], [-9.75, 7.88, 33.4], [-9.74, 7.87, 30.57], [-7.34, 9.05, 30.76], [-7.33, 9.07, 28.19], [-9.73, 7.9, 27.77], [-10.95, 10.24, 38.63], [-1.34, 9.06, 39.05], [-1.34, 9.06, 36.25], [-10.94, 10.24, 36.06], [-10.95, 10.25, 33.4], [-1.34, 9.07, 33.4], [-1.35, 9.05, 30.51], [-10.97, 10.21, 30.78], [-10.97, 10.18, 28.22], [-1.36, 9.07, 27.69], [-2.54, 11.42, 38.63], [-4.94, 10.24, 39.05], [-4.94, 10.24, 36.25], [-2.54, 11.42, 36.06], [-2.54, 11.43, 33.4], [-4.94, 10.25, 33.4], [-4.94, 10.23, 30.53], [-2.55, 11.42, 30.67], [-2.52, 11.49, 28.0], [-4.95, 10.26, 27.71], [-8.55, 5.51, 38.63], [-10.95, 4.32, 39.05], [-10.95, 4.32, 36.25], [-8.54, 5.51, 36.06], [-8.55, 5.52, 33.4], [-10.95, 4.33, 33.4], [-10.95, 4.32, 30.58], [-8.55, 5.52, 30.69], [-8.56, 5.52, 27.99], [-10.96, 4.26, 27.8], [-0.14, 6.69, 38.63], [-2.54, 5.51, 39.05], [-2.54, 5.5, 36.25], [-0.13, 6.69, 36.06], [-0.14, 6.7, 33.4], [-2.54, 5.52, 33.4], [-2.53, 5.52, 30.59], [-0.13, 6.69, 30.63], [-0.12, 6.69, 27.92], [-2.5, 5.5, 27.83], [-3.74, 7.87, 38.63], [-6.14, 6.69, 39.05], [-6.14, 6.69, 36.25], [-3.74, 7.87, 36.06], [-3.74, 7.88, 33.4], [-6.14, 6.7, 33.4], [-6.13, 6.71, 30.58], [-3.74, 7.88, 30.74], [-3.73, 7.89, 28.15], [-6.14, 6.74, 27.81], [-4.94, 4.32, 38.63], [-7.34, 3.14, 39.05], [-7.34, 3.14, 36.25], [-4.94, 4.32, 36.06], [-4.94, 4.33, 33.4], [-7.34, 3.15, 33.4], [-7.34, 3.16, 30.68], [-4.93, 4.34, 30.7], [-4.93, 4.37, 28.02], [-7.35, 3.19, 28.0]], "relaxed_positions_A": [[-1.45, 7.34, 7.03], [-4.56, 10.41, 7.11], [-2.6, 6.43, 9.06], [-3.41, 11.36, 9.13], [-6.04, 8.82, 8.54], [-4.58, 1.6, 10.14], [-1.42, 4.35, 10.17], [-1.49, 10.21, 10.36], [-4.52, 7.56, 10.37], [-6.01, 0.03, 11.77], [-6.0, 5.9, 11.76], [-2.99, 2.97, 11.77], [-1.57, 7.49, 13.17], [-4.42, 10.27, 13.2], [-4.59, 4.35, 13.33], [-1.43, 1.57, 13.35], [-3.0, 5.92, 14.76], [-3.0, 0.0, 14.76], [-6.01, 8.88, 14.76], [-4.57, 1.57, 16.18], [-1.41, 4.35, 16.2], [-1.59, 10.27, 16.33], [-4.44, 7.49, 16.35], [-6.01, 0.0, 17.77], [-6.01, 5.92, 17.77], [-3.0, 2.96, 17.77], [-1.57, 7.49, 19.18], [-4.42, 10.27, 19.2], [-4.59, 4.35, 19.34], [-1.43, 1.57, 19.36], [-3.01, 5.96, 20.9], [-2.96, 11.78, 20.73], [-6.0, 8.85, 20.76], [-4.43, 1.7, 21.96], [-1.32, 4.68, 22.5], [-1.54, 10.29, 22.4], [-4.66, 7.48, 22.56], [-6.2, 0.34, 23.15], [-6.38, 5.69, 23.64], [-3.01, 3.13, 23.71], [-4.84, 4.29, 25.15], [-1.72, 1.51, 25.25], [-7.46, 7.34, 7.03], [-10.57, 10.41, 7.11], [-8.61, 6.43, 9.06], [-9.42, 11.36, 9.13], [-0.04, 8.82, 8.54], [-10.58, 1.6, 10.14], [-7.42, 4.35, 10.17], [-7.5, 10.21, 10.36], [-10.53, 7.56, 10.37], [-0.0, 0.03, 11.77], [-12.01, 5.9, 11.76], [-9.0, 2.97, 11.77], [-7.58, 7.49, 13.17], [-10.42, 10.27, 13.2], [-10.6, 4.35, 13.33], [-7.44, 1.57, 13.35], [-9.01, 5.92, 14.76], [-9.01, 0.0, 14.76], [0.0, 8.88, 14.76], [-10.58, 1.57, 16.18], [-7.42, 4.35, 16.2], [-7.6, 10.27, 16.33], [-10.44, 7.49, 16.35], [0.0, 0.0, 17.77], [0.0, 5.92, 17.77], [-9.01, 2.96, 17.77], [-7.58, 7.49, 19.18], [-10.42, 10.27, 19.2], [-10.6, 4.35, 19.34], [-7.44, 1.57, 19.36], [-9.1, 5.98, 20.8], [-9.05, 0.03, 20.77], [-11.98, 8.84, 20.79], [-10.36, 1.8, 22.26], [-7.31, 4.24, 21.73], [-7.62, 10.22, 22.3], [-10.47, 7.53, 22.45], [-0.28, 0.56, 23.34], [0.05, 6.25, 24.5], [-8.46, 3.1, 23.8], [-8.73, 5.44, 25.07], [-7.51, 1.12, 25.18], [-6.15, 0.74, 38.73], [-8.55, 11.39, 39.15], [-8.55, 11.39, 36.35], [-6.15, 0.74, 36.15], [-6.15, 0.75, 33.5], [-8.55, 11.4, 33.5], [-8.57, 11.37, 30.67], [-6.16, 0.72, 30.79], [-6.24, 0.75, 28.09], [-8.62, 11.33, 27.96], [-9.76, 1.92, 38.73], [-0.15, 0.74, 39.15], [-0.15, 0.73, 36.35], [-9.75, 1.92, 36.15], [-9.76, 1.93, 33.5], [-0.15, 0.75, 33.5], [-0.14, 0.72, 30.7], [-9.76, 1.93, 30.86], [-9.71, 1.91, 28.26], [-0.07, 0.68, 28.01], [-1.35, 3.1, 38.73], [-3.75, 1.92, 39.15], [-3.75, 1.92, 36.35], [-1.34, 3.1, 36.15], [-1.35, 3.11, 33.5], [-3.75, 1.93, 33.5], [-3.76, 1.93, 30.67], [-1.35, 3.11, 30.79], [-1.35, 3.03, 28.08], [-3.82, 1.92, 27.97], [-7.35, 9.02, 38.73], [-9.76, 7.84, 39.15], [-9.76, 7.84, 36.35], [-7.35, 9.02, 36.15], [-7.35, 9.03, 33.5], [-9.76, 7.85, 33.5], [-9.75, 7.85, 30.52], [-7.35, 9.02, 30.85], [-7.33, 9.03, 28.25], [-9.73, 7.87, 27.73], [-10.96, 10.21, 38.73], [-1.35, 9.02, 39.15], [-1.35, 9.02, 36.35], [-10.95, 10.2, 36.15], [-10.96, 10.21, 33.5], [-1.35, 9.03, 33.5], [-1.36, 9.01, 30.47], [-10.98, 10.18, 30.87], [-10.99, 10.14, 28.28], [-1.36, 9.03, 27.66], [-2.55, 11.39, 38.73], [-4.95, 10.2, 39.15], [-4.95, 10.2, 36.35], [-2.55, 11.39, 36.15], [-2.55, 11.4, 33.5], [-4.95, 10.21, 33.5], [-4.95, 10.18, 30.5], [-2.56, 11.38, 30.8], [-2.54, 11.43, 28.14], [-4.96, 10.23, 27.68], [-8.56, 5.47, 38.73], [-10.96, 4.29, 39.15], [-10.96, 4.29, 36.35], [-8.55, 5.47, 36.15], [-8.55, 5.48, 33.5], [-10.96, 4.3, 33.5], [-10.95, 4.29, 30.56], [-8.55, 5.49, 30.79], [-8.57, 5.49, 28.07], [-10.96, 4.23, 27.79], [-0.15, 6.65, 38.73], [-2.55, 5.47, 39.15], [-2.55, 5.47, 36.35], [-0.14, 6.65, 36.15], [-0.15, 6.66, 33.5], [-2.55, 5.48, 33.5], [-2.54, 5.5, 30.57], [-0.14, 6.66, 30.74], [-0.12, 6.65, 28.0], [-2.51, 5.47, 27.82], [-3.75, 7.84, 38.73], [-6.15, 6.65, 39.15], [-6.15, 6.65, 36.35], [-3.75, 7.84, 36.15], [-3.75, 7.85, 33.5], [-6.15, 6.66, 33.5], [-6.14, 6.68, 30.54], [-3.74, 7.85, 30.83], [-3.75, 7.85, 28.21], [-6.15, 6.7, 27.76], [-4.95, 4.29, 38.73], [-7.35, 3.1, 39.15], [-7.35, 3.1, 36.35], [-4.95, 4.29, 36.15], [-4.95, 4.3, 33.5], [-7.35, 3.11, 33.5], [-7.35, 3.12, 30.7], [-4.95, 4.31, 30.81], [-4.93, 4.33, 28.11], [-7.35, 3.15, 28.01]], "largest_force_eV_per_A": 0.043}, "notes_on_the_results": {"warnings": ["ZnAl₂Te₄'s bare levels, and so the dipole, are those of its partly filled plane, and may be far from a real surface's. So may the line-up, where the crystals hardly bond.", "The joined cell has rearranged, moving an atom of Te in ZnAl₂Te₄ by 2.2 Å, and another search could end elsewhere."]}, "run_times": ["structure search with the learned potential PET-MAD and D3 (184 atoms): 335 s on 16 vCPUs (AMD EPYC).", "r²SCAN+rVV10 potentials and edges of a bulk crystal in our DFT code (7 atoms): 11 s on 16 vCPUs (Intel Xeon).", "HSE06 band edges of a bulk crystal in our DFT code (7 atoms): 9 s on 16 vCPUs (AMD EPYC).", "r²SCAN+rVV10 relaxation of a slab in our DFT code, 3 runs (84 to 184 atoms): 153 to 850 s each on 16 vCPUs (Intel Xeon).", "r²SCAN+rVV10 single point of a slab in our DFT code (184 atoms): 446 s on 60 vCPUs (Intel Xeon).", "r²SCAN+rVV10 single point of a slab in our DFT code, 2 runs (84 to 100 atoms): 149 to 172 s each on 16 vCPUs (AMD EPYC, Intel Xeon)."]}